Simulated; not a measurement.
{"material": "P4₂/nmc HfO₂(001) on Pnma Ca₂Si(001)", "family": "junctions of semiconductors and insulators", "design": {"substrate": "Ca2Si", "film": "HfO2 P4_2/nmc", "fit": 1}, "method": "One abrupt interface between two stoichiometric slabs in vacuum, at 0 K, with the film strained to the substrate. Each crystal was relaxed beforehand in r²SCAN+rVV10 in VASP. The learned potential PET-MAD ranked its faces and endings, and with D3 chose the arrangement, and but for a ferromagnet set the film's thinning and inner displacements and each slab's far face, which DFT holds as they are. r²SCAN+rVV10 in our DFT code (PAW, 480 eV, dipole correction) relaxed up to 6 Å on each side of the interface, and the same atoms of each slab alone, for up to three pairs of endings. The values are those of the pair with the highest work of separation less what its two cuts cost in the potential. Band edges are those of the unstrained bulk crystals in HSE06, plus any spin–orbit shift from r²SCAN in VASP, lined up by the atoms' potentials in each slab's middle, and followed to the interface along any field there.", "check_against_measurements": {"summary": "The valence offsets were compared with published measurements on 103 pairs, whatever face was measured, and the conduction offsets on 40, many of them derived from measured gaps. They were 0.91 and 0.93 eV off (root mean square). Half of the valence offsets were within 0.38 eV, but 19 missed by over 1 eV, and the worst by 3.9 eV. Sorted afterwards, those with a face that is said to be made neutral by a partly filled plane, or with a warning of a field, did no better than predicting no change, and those with a gap of over 6 eV were about 1.2 eV off. The work and the dipole are unchecked. About a fifth of the library was added after this comparison: most of its magnets, ordered alloys and semimetals, every crystal of over 24 atoms, and those with Pr, Nd or a noble gas.", "properties": {"valence offset": {"bar": "missed, with a mean error in a change of 0.92 eV, against a bar of 0.35 and 1.76 for predicting no change", "least_change_taken_as_resolved": "0.95 eV"}, "conduction offset": {"bar": "missed, with a mean error in a change of 0.70 eV, against a bar of 0.35 and 1.42 for predicting no change", "least_change_taken_as_resolved": "0.95 eV"}}}, "warnings": ["Nothing tests whether the two crystals would react, or whether this interface could be grown. Other faces, endings or oxygen contents can give very different values."], "substrate": {"formula": "Ca2Si", "space_group": "Pnma", "lattice_lengths_A": [7.59, 4.809, 8.998], "face": "(001)", "cells_in_the_ending": 1, "outer_planes_before_relaxing": "Ca, CaSi at 0.8 Å, CaSi at 2.4 Å", "hse06_gap_eV": 0.68, "spin_orbit_coupling_included": false, "bare_ionisation_energy_eV": 2.78, "bare_electron_affinity_eV": 2.11}, "film": {"formula": "HfO2", "space_group": "P4_2/nmc", "lattice_lengths_A": [3.564, 3.564, 5.152], "face": "(001)", "cells_in_the_ending": 1, "outer_planes_before_relaxing": "O, Hf at 1.0 Å, O at 2.1 Å, O at 2.6 Å", "hse06_gap_eV": 6.3, "spin_orbit_coupling_included": true, "bare_ionisation_energy_eV": 9.08, "bare_electron_affinity_eV": 2.78}, "fit": "6 cells of HfO₂(001) on 2 of Ca₂Si(001), with [110] along [010], in 73.0 Å² and 186 atoms; the film is strained by +0.4% and −4.6% in the plane and +1.5% along its normal", "values": {"valence_offset_eV": -5.0, "conduction_offset_eV": 0.62, "work_of_separation_J_per_m2": 1.3, "shortest_distance_across_A": 2.32, "interface_dipole_eV": 1.29, "alignment": "straddling (type I), with the lower conduction edge in Ca₂Si and the higher valence edge in Ca₂Si"}, "standard_errors": {}, "definitions": {"valence_offset_eV": "The film's valence edge less the substrate's.", "conduction_offset_eV": "The film's conduction edge less the substrate's.", "work_of_separation_J_per_m2": "The energy to part the interface into two relaxed slabs, with the film still strained.", "shortest_distance_across_A": "The shortest distance between an atom of the substrate and one of the film.", "interface_dipole_eV": "How far joining raises the film's levels against the substrate's, from where a common vacuum level puts them."}, "search": ["the learned potential PET-MAD, with D3's dispersion, relaxed 32 placings, and has a work of separation of 1.45 J/m² for this one", "Ca₂Si ends, before relaxing and in one cell of its face, in Ca, CaSi at 0.8 Å, CaSi at 2.4 Å", "HfO₂ ends, before relaxing and in one cell of its face, in O, Hf at 1.0 Å, O at 2.1 Å, O at 2.6 Å"], "other_endings": [], "bonding": "shortest distance across 2.32 Å (O–Ca, the film's atom first); contacts within 1.17 times their covalent radii and 0.7 Å of both atoms' shortest: O–Ca 9.6 per nm² at 2.32–2.68 Å, Hf–Si 2.7 per nm² at 2.79–2.94 Å", "structure": {"cell_A": [[4.809, 0.0, 0.0], [0.0, 15.18, 0.0], [0.0, 0.0, 53.76]], "symbols": "Ca Si Ca Ca Si Ca Ca Si Ca Ca Si Ca Ca Si Ca Ca Si Ca Ca Si Ca Ca Si Ca Ca Si Ca Ca Si Ca Ca Si Ca Ca Si Ca Ca Si Ca Ca Si Ca Ca Si Ca Ca Si Ca Ca Si Ca Ca Si Ca Ca Si Ca Ca Si Ca O Hf O O Hf O O Hf O O Hf O O Hf O O Hf O O Hf O O Hf O O Hf O O Hf O O Hf O O Hf O O Hf O O Hf O O Hf O O Hf O O Hf O O Hf O O Hf O O Hf O O Hf O O Hf O O Hf O O Hf O O Hf O O Hf O O Hf O O Hf O O Hf O O Hf O O Hf O O Hf O O Hf O O Hf O O Hf O O Hf O O Hf O O Hf O O Hf O O Hf O O Hf O O Hf O", "substrate_atoms": 60, "positions_from_the_learned_potential_A": [[3.61, 3.54, 6.65], [1.2, 1.94, 7.28], [1.19, 6.58, 7.29], [3.61, 1.07, 8.77], [3.6, 5.68, 8.92], [1.2, 3.68, 9.67], [1.21, 7.48, 10.94], [3.61, 1.92, 11.61], [3.61, 4.97, 11.87], [1.2, 2.62, 13.23], [1.2, 5.67, 13.49], [3.61, 0.15, 14.16], [3.61, 3.94, 15.44], [1.2, 1.87, 16.11], [1.2, 6.42, 16.37], [3.61, 1.17, 17.73], [3.61, 5.72, 17.99], [1.2, 3.65, 18.66], [1.2, 7.44, 19.94], [3.61, 1.92, 20.61], [3.61, 4.97, 20.87], [1.2, 2.62, 22.22], [1.2, 5.67, 22.48], [3.6, 0.14, 23.22], [3.62, 3.88, 24.47], [1.17, 1.74, 25.13], [1.23, 6.61, 25.35], [3.49, 0.8, 27.03], [3.63, 5.76, 26.7], [1.2, 3.89, 27.39], [3.61, 11.13, 6.65], [1.2, 9.53, 7.28], [1.19, 14.17, 7.29], [3.61, 8.66, 8.77], [3.6, 13.27, 8.92], [1.2, 11.27, 9.67], [1.21, 15.07, 10.94], [3.61, 9.51, 11.61], [3.61, 12.56, 11.87], [1.2, 10.21, 13.23], [1.2, 13.26, 13.49], [3.61, 7.74, 14.16], [3.61, 11.53, 15.44], [1.2, 9.46, 16.11], [1.2, 14.01, 16.37], [3.61, 8.76, 17.73], [3.61, 13.31, 17.99], [1.2, 11.24, 18.66], [1.2, 15.03, 19.94], [3.61, 9.51, 20.61], [3.61, 12.56, 20.87], [1.2, 10.21, 22.22], [1.2, 13.26, 22.48], [3.63, 7.72, 23.25], [3.61, 11.39, 24.42], [1.21, 9.51, 25.06], [1.16, 13.93, 25.34], [3.67, 8.8, 27.1], [3.57, 12.98, 26.9], [1.31, 11.44, 27.42], [4.79, 5.09, 47.11], [1.18, 3.83, 46.14], [4.79, 2.56, 45.17], [4.79, 5.09, 44.46], [3.57, 3.84, 43.46], [4.79, 2.58, 42.44], [4.79, 5.12, 41.85], [1.17, 3.84, 40.82], [4.78, 2.58, 39.77], [4.78, 5.11, 39.25], [3.58, 3.84, 38.2], [4.78, 2.58, 37.16], [4.78, 5.11, 36.64], [1.17, 3.84, 35.59], [4.56, 2.78, 34.62], [4.74, 5.25, 33.83], [3.45, 3.82, 33.13], [0.02, 2.71, 32.03], [4.7, 5.5, 30.93], [1.12, 3.94, 30.62], [0.06, 2.76, 29.25], [4.79, 10.15, 47.11], [1.18, 8.89, 46.14], [4.79, 7.62, 45.17], [4.79, 10.15, 44.46], [3.57, 8.9, 43.46], [4.79, 7.64, 42.44], [4.79, 10.17, 41.85], [1.17, 8.9, 40.82], [4.78, 7.64, 39.77], [4.78, 10.17, 39.25], [3.58, 8.9, 38.2], [4.78, 7.64, 37.16], [4.78, 10.17, 36.64], [1.17, 8.9, 35.59], [4.74, 7.72, 34.51], [0.01, 10.3, 33.9], [3.59, 8.95, 33.06], [0.14, 8.06, 31.87], [0.08, 10.58, 31.0], [1.21, 8.98, 30.27], [4.69, 8.1, 29.06], [2.39, 7.62, 47.11], [3.59, 6.36, 46.14], [2.39, 5.09, 45.17], [2.39, 7.62, 44.46], [1.17, 6.37, 43.46], [2.38, 5.11, 42.44], [2.38, 7.64, 41.85], [3.58, 6.37, 40.82], [2.38, 5.11, 39.77], [2.38, 7.64, 39.25], [1.17, 6.37, 38.2], [2.38, 5.11, 37.16], [2.38, 7.64, 36.64], [3.58, 6.37, 35.59], [2.42, 5.04, 34.59], [2.38, 7.54, 33.82], [1.04, 6.48, 32.76], [2.21, 5.03, 32.03], [2.36, 7.39, 30.64], [3.58, 6.34, 29.52], [2.27, 4.74, 29.26], [4.79, 0.03, 47.11], [1.18, 13.95, 46.14], [4.79, 12.68, 45.17], [4.79, 0.03, 44.46], [3.57, 13.96, 43.46], [4.79, 12.7, 42.44], [4.79, 0.06, 41.85], [1.17, 13.96, 40.82], [4.78, 12.7, 39.77], [4.78, 0.05, 39.25], [3.58, 13.96, 38.2], [4.78, 12.7, 37.16], [4.78, 0.05, 36.64], [1.17, 13.96, 35.59], [0.01, 12.75, 34.53], [4.79, 0.17, 33.91], [3.72, 13.86, 33.0], [0.54, 13.16, 32.01], [0.4, 0.35, 31.02], [1.59, 14.11, 30.26], [0.62, 12.66, 29.32], [2.39, 12.68, 47.11], [3.59, 11.42, 46.14], [2.39, 10.15, 45.17], [2.39, 12.68, 44.46], [1.17, 11.43, 43.46], [2.38, 10.17, 42.44], [2.38, 12.7, 41.85], [3.58, 11.43, 40.82], [2.38, 10.17, 39.77], [2.38, 12.7, 39.25], [1.17, 11.43, 38.2], [2.38, 10.17, 37.16], [2.38, 12.7, 36.64], [3.58, 11.43, 35.59], [2.44, 10.06, 34.54], [2.5, 12.52, 33.89], [1.24, 11.41, 32.79], [2.37, 10.0, 31.85], [2.9, 12.77, 31.11], [3.75, 11.62, 29.78], [2.45, 10.16, 29.03], [2.39, 2.56, 47.11], [3.59, 1.3, 46.14], [2.39, 0.03, 45.17], [2.39, 2.56, 44.46], [1.17, 1.31, 43.46], [2.38, 0.05, 42.44], [2.38, 2.59, 41.85], [3.58, 1.31, 40.82], [2.38, 0.05, 39.77], [2.38, 2.58, 39.25], [1.17, 1.31, 38.2], [2.38, 0.05, 37.16], [2.38, 2.58, 36.64], [3.58, 1.31, 35.59], [2.42, 15.11, 34.45], [2.21, 2.51, 34.05], [1.33, 1.2, 32.84], [2.73, 0.06, 31.85], [2.42, 2.58, 31.43], [3.76, 1.52, 30.41], [2.66, 0.42, 29.18]], "relaxed_positions_A": [[3.61, 3.54, 6.65], [1.2, 1.94, 7.28], [1.19, 6.58, 7.29], [3.61, 1.07, 8.77], [3.6, 5.68, 8.92], [1.2, 3.68, 9.67], [1.21, 7.48, 10.94], [3.61, 1.92, 11.61], [3.61, 4.97, 11.87], [1.2, 2.62, 13.23], [1.2, 5.67, 13.49], [3.61, 0.15, 14.16], [3.61, 3.94, 15.44], [1.2, 1.87, 16.11], [1.2, 6.42, 16.37], [3.61, 1.17, 17.73], [3.61, 5.72, 17.99], [1.2, 3.65, 18.66], [1.2, 7.44, 19.94], [3.61, 1.92, 20.61], [3.61, 4.97, 20.87], [1.2, 2.62, 22.22], [1.2, 5.67, 22.48], [3.59, 0.16, 23.13], [3.59, 3.9, 24.44], [1.15, 1.72, 25.15], [1.25, 6.65, 25.33], [3.48, 0.82, 26.95], [3.64, 5.79, 26.73], [1.2, 3.89, 27.34], [3.61, 11.13, 6.65], [1.2, 9.53, 7.28], [1.19, 14.17, 7.29], [3.61, 8.66, 8.77], [3.6, 13.27, 8.92], [1.2, 11.27, 9.67], [1.21, 15.07, 10.94], [3.61, 9.51, 11.61], [3.61, 12.56, 11.87], [1.2, 10.21, 13.23], [1.2, 13.26, 13.49], [3.61, 7.74, 14.16], [3.61, 11.53, 15.44], [1.2, 9.46, 16.11], [1.2, 14.01, 16.37], [3.61, 8.76, 17.73], [3.61, 13.31, 17.99], [1.2, 11.24, 18.66], [1.2, 15.03, 19.94], [3.61, 9.51, 20.61], [3.61, 12.56, 20.87], [1.2, 10.21, 22.22], [1.2, 13.26, 22.48], [3.64, 7.74, 23.19], [3.57, 11.41, 24.42], [1.18, 9.55, 25.09], [1.13, 13.92, 25.34], [3.65, 8.8, 27.03], [3.55, 12.96, 27.09], [1.28, 11.41, 27.42], [4.82, 5.07, 47.06], [1.21, 3.8, 46.08], [4.82, 2.54, 45.12], [4.82, 5.07, 44.4], [3.6, 3.82, 43.41], [4.82, 2.56, 42.39], [4.82, 5.09, 41.79], [1.2, 3.82, 40.77], [4.81, 2.55, 39.72], [4.81, 5.08, 39.2], [3.61, 3.82, 38.15], [4.81, 2.55, 37.1], [4.81, 5.08, 36.59], [1.2, 3.82, 35.54], [4.59, 2.77, 34.61], [4.81, 5.23, 33.79], [3.49, 3.78, 33.08], [0.06, 2.66, 32.01], [4.74, 5.46, 30.9], [1.17, 3.91, 30.56], [0.09, 2.78, 29.21], [4.82, 10.13, 47.06], [1.21, 8.86, 46.08], [4.82, 7.6, 45.12], [4.82, 10.13, 44.4], [3.6, 8.88, 43.41], [4.82, 7.62, 42.39], [4.82, 10.15, 41.79], [1.2, 8.88, 40.77], [4.81, 7.61, 39.72], [4.81, 10.14, 39.2], [3.61, 8.88, 38.15], [4.81, 7.61, 37.1], [4.81, 10.14, 36.59], [1.2, 8.88, 35.54], [4.76, 7.72, 34.5], [0.11, 10.31, 33.84], [3.63, 8.93, 33.04], [0.12, 8.04, 31.84], [0.1, 10.57, 30.95], [1.21, 8.94, 30.21], [4.64, 8.09, 29.06], [2.42, 7.6, 47.06], [3.62, 6.33, 46.08], [2.42, 5.07, 45.12], [2.42, 7.6, 44.4], [1.2, 6.35, 43.41], [2.41, 5.09, 42.39], [2.41, 7.62, 41.79], [3.61, 6.35, 40.77], [2.41, 5.08, 39.72], [2.41, 7.61, 39.2], [1.2, 6.35, 38.15], [2.41, 5.08, 37.1], [2.41, 7.61, 36.59], [3.61, 6.35, 35.54], [2.51, 4.96, 34.59], [2.4, 7.48, 33.77], [1.08, 6.46, 32.63], [2.25, 4.97, 32.02], [2.3, 7.31, 30.62], [3.59, 6.31, 29.46], [2.34, 4.67, 29.23], [4.82, 0.01, 47.06], [1.21, 13.92, 46.08], [4.82, 12.66, 45.12], [4.82, 0.01, 44.4], [3.6, 13.94, 43.41], [4.82, 12.68, 42.39], [4.82, 0.03, 41.79], [1.2, 13.94, 40.77], [4.81, 12.67, 39.72], [4.81, 0.02, 39.2], [3.61, 13.94, 38.15], [4.81, 12.67, 37.1], [4.81, 0.03, 36.59], [1.2, 13.94, 35.54], [-0.03, 12.78, 34.53], [4.83, 0.17, 33.87], [3.71, 13.82, 32.98], [0.54, 13.21, 31.99], [0.48, 0.35, 30.89], [1.68, 14.08, 30.15], [0.66, 12.61, 29.35], [2.42, 12.66, 47.06], [3.62, 11.39, 46.08], [2.42, 10.13, 45.12], [2.42, 12.66, 44.4], [1.2, 11.41, 43.41], [2.41, 10.15, 42.39], [2.41, 12.68, 41.79], [3.61, 11.41, 40.77], [2.41, 10.14, 39.72], [2.41, 12.67, 39.2], [1.2, 11.41, 38.15], [2.41, 10.14, 37.1], [2.41, 12.67, 36.59], [3.61, 11.41, 35.54], [2.56, 9.96, 34.57], [2.47, 12.44, 33.87], [1.25, 11.42, 32.6], [2.39, 9.93, 31.83], [2.87, 12.68, 31.14], [3.72, 11.6, 29.69], [2.43, 10.11, 29.02], [2.42, 2.54, 47.06], [3.62, 1.27, 46.08], [2.42, 0.01, 45.12], [2.42, 2.54, 44.4], [1.2, 1.29, 43.41], [2.41, 0.03, 42.39], [2.41, 2.56, 41.79], [3.61, 1.29, 40.77], [2.41, 0.02, 39.72], [2.41, 2.55, 39.2], [1.2, 1.29, 38.15], [2.41, 0.02, 37.1], [2.41, 2.56, 36.59], [3.61, 1.29, 35.54], [2.48, 15.06, 34.43], [2.24, 2.45, 34.0], [1.36, 1.15, 32.73], [2.8, 0.03, 31.79], [2.47, 2.55, 31.39], [3.82, 1.52, 30.33], [2.7, 0.44, 29.11]], "largest_force_eV_per_A": 0.04}, "notes_on_the_results": {"warnings": ["In the slab of HfO₂, the elements' potentials have shifted from the bulk's by amounts that differ by 0.34 eV, and their mean places its edges."]}, "run_times": ["structure search with the learned potential PET-MAD and D3 (186 atoms): 550 s on 16 vCPUs (AMD EPYC).", "r²SCAN+rVV10 potentials and edges of a bulk crystal in our DFT code, 2 runs (6 to 12 atoms): 4 to 7 s each on 16 vCPUs (AMD EPYC).", "HSE06 band edges of a bulk crystal in our DFT code, 2 runs (6 to 12 atoms): 7 to 19 s each on 16 vCPUs (AMD EPYC, Intel Xeon).", "r²SCAN+rVV10 relaxation of a slab in our DFT code, 3 runs (60 to 186 atoms): 50 to 1,246 s each on 16 vCPUs (AMD EPYC).", "r²SCAN+rVV10 single point of a slab in our DFT code, 3 runs (60 to 186 atoms): 63 to 433 s each on 16 vCPUs (AMD EPYC, Intel Xeon)."]}